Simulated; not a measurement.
{"subject": "Diffusion of C in place of Si, with one Si vacancy, along the (101) twin boundary of NiSi (MnP type)", "series": ["Vacancies, alone or with a guest, diffusing along the (101) twin boundary of NiSi (MnP type), in which the moving element changes", "Diffusion of C in place of Si, with one Si vacancy, along grain boundaries of NiSi (MnP type), in which the boundary changes"], "method": "Plane-wave PAW r²SCAN, at a cutoff of 480 eV, with no spin–orbit coupling, zero-point energy, tunnelling or entropy. The periodic cell has 224 sites and one defect, 10.1 Å from its images. Its size is fixed, as are the atoms at its second boundary, 13.3 Å away. The perfect crystal's cell has 96 sites, and meshes that are about as dense. A learned potential proposed the defect's forms and the hops between them, some of several atoms at once, within about 4.5 Å of the boundary. An optimiser of ours then relaxed on r²SCAN's forces the forms that might be lowest, and the forms and saddles of the lowest routes, aiming at 0.03 eV/Å, on 4 k-points and with a Gaussian smearing of 0.25 eV. Those runs had no spin. It passed by those of the host's hops that the potential, corrected by the case's DFT results, put about 0.3 eV or more under their route's top. Hops in which atoms pass from site to site in a ring round the cell, or that take an antisite about half its width from the rest of the defect, were left out. Each relaxed hop was traced from end to end, in steps that move no atom by more than about 1 Å, so a short one may have no points but its ends and its top. No frequencies were calculated. Each energy is a single point on 21 k-points, with a search for lower electronic states, extrapolated from a smearing of 0.15 eV. There the program solves a few k-points and interpolates to the rest, and the search's trials take a coarser mesh. The other methods are such single points on r²SCAN's deciding structures, on 21 k-points, scaled to their own volume of NiSi: PBEsol (390 eV, lengths × 0.9978) and RPBE (390 eV, lengths × 1.0162). Lengths, charges and moments are r²SCAN's. A route is a chain of hops that carries C on without end, at least partly along the named direction, and its migration barrier is its highest point over that defect's lowest form. A guest and its vacancy or extra atom travel together, within about half the cell's width, so routes on which they part are left out. Of the host's atoms only Si was sent from site to site, so forms and routes with antisites weren't sought, though any that turned up count. They could raise or lower the barrier. Each migration barrier counts from the lowest state in its own cell, so where the boundary binds the mover it can have a higher one than the crystal and still carry more.", "known_errors": "In random cases without a gap, a second search, twice as hard and on another potential, changed the easiest direction's value by 0.03 eV on average (2% of the mean value), and by over 0.1 eV in 4 of 32, and the other direction's by 0.02 eV on average (1% of the mean value), and by over 0.1 eV in 3 of 32. In tests, mostly of metals' grain boundaries, a new search in a cell of about twice the area changed the easiest direction's value by 0.15 eV on average (8% of the mean value), and by over 0.1 eV in 7 of 12, and the other direction's by 0.13 eV on average (6% of the mean value), and by over 0.1 eV in 3 of 11. One ordered boundary or interface at 0 K isn't a real one, which is more disordered and has many routes. ", "lab_check": "Too few measurements could be compared to pass or fail our migration barriers in conducting compounds. The mean error of r²SCAN was 1.56 eV for 3 loosely measured activation energies of guests in films of TiN (205% of their size, with all of ours too high). Such measurements disagree widely, and a film may have open gaps between its grains.", "clean_boundary": {"method": "r²SCAN", "crystal": "MnP type", "disorientation_deg": 85.01, "energy_J_m2": 0.573, "excess_volume_A": 0.15, "roomiest_hole_radius_A": 2.06, "roomiest_hole_radius_in_the_bulk_A": 1.93, "repeat_in_coincidence_cells": 2, "found_by": "A search of 978 trials on interatomic potentials, ranked by the learned PET-MAD, varied the grains' slide, the boundary's number of atoms and its repeat, at the crystal's composition. r²SCAN relaxed the lowest candidates, and this is the lowest of those that ended soundly, or the simplest that ties with it."}, "in_the_perfect_crystal": [{"defect": "C in place of Si, with one Si vacancy", "searched": {"PET-MAD": {"starts": 53, "forms": 26, "paths": 148}, "r²SCAN": {"forms": 6, "paths": 2, "further_tops_looked_at": 3}}, "forms": [{"form": "A", "C": {"neighbours_A": {"Ni": [1.95, 1.96, 1.99, 2.01, 2.1]}, "next_atom_beyond_those_A": 2.59, "Voronoi_volume_A3": 9.9, "from_the_nearest_Si_site_A": 0.57, "Bader_charge_e": -0.77}, "emptiest_Si_site_before_it_was_emptied": {"neighbours_A": {"Ni": [2.26, 2.31, 2.31, 2.36, 2.39, 2.39], "Si": [2.65, 2.65]}, "next_atom_beyond_those_A": 3.16, "Voronoi_volume_A3": 12.3}, "nearest_atom_to_that_site_now_A": 2.32, "C_to_that_A": 2.98, "over_the_lowest_form_eV": {"r²SCAN": 0.0}}, {"form": "B", "C": {"neighbours_A": {"Ni": [1.95, 1.95, 1.97, 2.04, 2.04]}, "next_atom_beyond_those_A": 2.84, "Voronoi_volume_A3": 10.0, "from_the_nearest_Si_site_A": 0.49, "Bader_charge_e": -0.76}, "emptiest_Si_site_before_it_was_emptied": {"neighbours_A": {"Ni": [2.26, 2.31, 2.31, 2.36, 2.39, 2.39], "Si": [2.65, 2.65]}, "next_atom_beyond_those_A": 3.16, "Voronoi_volume_A3": 12.3}, "nearest_atom_to_that_site_now_A": 2.25, "C_to_that_A": 2.67, "over_the_lowest_form_eV": {"r²SCAN": 0.02}}, {"form": "C", "C": {"neighbours_A": {"Ni": [1.94, 1.95, 2.08, 2.09, 2.23, 2.29]}, "next_atom_beyond_those_A": 2.7, "Voronoi_volume_A3": 9.8, "from_the_nearest_Si_site_A": 0.18, "Bader_charge_e": -0.8}, "emptiest_Si_site_before_it_was_emptied": {"neighbours_A": {"Ni": [2.26, 2.31, 2.31, 2.36, 2.39, 2.39], "Si": [2.65, 2.65]}, "next_atom_beyond_those_A": 3.16, "Voronoi_volume_A3": 12.3}, "nearest_atom_to_that_site_now_A": 2.16, "C_to_that_A": 2.71, "over_the_lowest_form_eV": {"r²SCAN": 0.07}}, {"form": "D", "C": {"neighbours_A": {"Si": [1.92], "Ni": [1.96, 2.09, 2.09]}, "next_atom_beyond_those_A": 2.35, "Voronoi_volume_A3": 10.3, "from_the_nearest_Si_site_A": 0.24, "Bader_charge_e": -1.22}, "emptiest_Si_site_before_it_was_emptied": {"neighbours_A": {"Ni": [2.26, 2.31, 2.31, 2.36, 2.39, 2.39], "Si": [2.65, 2.65]}, "next_atom_beyond_those_A": 3.16, "Voronoi_volume_A3": 12.3}, "nearest_atom_to_that_site_now_A": 1.8, "C_to_that_A": 2.8, "host_atoms_well_off_their_sites": 1, "over_the_lowest_form_eV": {"r²SCAN": 0.58}}], "main_hops": [{"hop": 1, "between_forms": ["C", "D"], "atoms_that_move_A": [["Si", 1.82]], "Si_at_the_top": {"neighbours_A": {"C": [1.97], "Ni": [2.16, 2.2, 2.27, 2.33]}, "next_atom_beyond_those_A": 2.74, "Voronoi_volume_A3": 12.4, "Bader_charge_e": 1.04}, "top_over_its_two_ends_eV": {"r²SCAN": [0.77, 0.26]}, "top_over_the_lowest_form_eV": {"r²SCAN": 0.84}}, {"hop": 2, "between_forms": ["C", "C"], "atoms_that_move_A": [["C", 2.79]], "C_at_the_top": {"neighbours_A": {"Ni": [1.86, 1.9, 2.26, 2.29], "Si": [2.02]}, "next_atom_beyond_those_A": 2.62, "Voronoi_volume_A3": 11.5, "Bader_charge_e": -1.04}, "top_over_its_two_ends_eV": {"r²SCAN": [0.77, 0.77]}, "top_over_the_lowest_form_eV": {"r²SCAN": 0.84}}], "lowest_route_in_any_direction": {"hops_in_a_repeat": 6, "repeat_A": 3.35, "highest_hop": 2, "migration_barrier_eV": {"r²SCAN": 0.84, "PBEsol": 0.91, "RPBE": 0.76}}}], "at_the_boundary": [{"defect": "C in place of Si, with one Si vacancy", "searched": {"PET-MAD": {"starts": 284, "forms": 392, "paths": 1037}, "r²SCAN": {"forms": 54, "paths": 24, "further_tops_looked_at": 48}}, "forms": [{"form": "A", "C": {"height_A": 0.19, "neighbours_A": {"Ni": [1.93, 1.96, 1.96, 1.98, 2.07, 2.07]}, "next_atom_beyond_those_A": 3.1, "Voronoi_volume_A3": 8.7, "from_the_nearest_Si_site_A": 0.53, "Bader_charge_e": -0.89}, "emptiest_Si_site_before_it_was_emptied": {"height_A": 1.82, "neighbours_A": {"Ni": [2.29, 2.32, 2.32, 2.32, 2.44], "Si": [2.66, 2.67, 2.71]}, "next_atom_beyond_those_A": 2.93, "Voronoi_volume_A3": 13.4}, "nearest_atom_to_that_site_now_A": 2.01, "C_to_that_A": 3.03, "host_atoms_well_off_their_sites": 2, "over_the_lowest_form_eV": {"r²SCAN": 0.0}}, {"form": "B", "C": {"height_A": 0.24, "neighbours_A": {"Ni": [1.92, 1.96, 1.96, 1.98, 2.02, 2.05]}, "next_atom_beyond_those_A": 3.1, "Voronoi_volume_A3": 8.5, "from_the_nearest_Si_site_A": 1.26, "Bader_charge_e": -0.88}, "emptiest_Si_site_before_it_was_emptied": {"height_A": 0.3, "neighbours_A": {"Ni": [2.25, 2.3, 2.3, 2.38, 2.38, 2.42, 2.42]}, "next_atom_beyond_those_A": 2.9, "Voronoi_volume_A3": 12.1}, "nearest_atom_to_that_site_now_A": 2.14, "C_to_that_A": 3.3, "host_atoms_well_off_their_sites": 1, "over_the_lowest_form_eV": {"r²SCAN": 0.1}}, {"form": "C", "C": {"height_A": 0.3, "neighbours_A": {"Ni": [1.93, 1.93, 1.97, 1.97, 1.98]}, "next_atom_beyond_those_A": 3.0, "Voronoi_volume_A3": 9.7, "from_the_nearest_Si_site_A": 1.34, "Bader_charge_e": -0.82}, "emptiest_Si_site_before_it_was_emptied": {"height_A": 3.32, "neighbours_A": {"Ni": [2.23, 2.25, 2.25, 2.35, 2.38, 2.39], "Si": [2.64, 2.64]}, "next_atom_beyond_those_A": 3.14, "Voronoi_volume_A3": 12.0}, "nearest_atom_to_that_site_now_A": 2.21, "C_to_that_A": 3.08, "over_the_lowest_form_eV": {"r²SCAN": 0.14}}, {"form": "D", "C": {"height_A": 0.23, "neighbours_A": {"Ni": [1.96, 1.97, 1.97, 1.99, 2.01, 2.03]}, "next_atom_beyond_those_A": 3.13, "Voronoi_volume_A3": 8.6, "from_the_nearest_Si_site_A": 1.22, "Bader_charge_e": -0.88}, "emptiest_Si_site_before_it_was_emptied": {"height_A": 2.58, "neighbours_A": {"Ni": [2.26, 2.3, 2.3, 2.34, 2.35, 2.37], "Si": [2.63, 2.64]}, "next_atom_beyond_those_A": 3.13, "Voronoi_volume_A3": 12.1}, "nearest_atom_to_that_site_now_A": 2.28, "C_to_that_A": 3.69, "host_atoms_well_off_their_sites": 2, "over_the_lowest_form_eV": {"r²SCAN": 0.28}}, {"form": "E", "C": {"height_A": 1.81, "neighbours_A": {"Ni": [1.85, 1.98, 2.02, 2.03, 2.12]}, "next_atom_beyond_those_A": 2.59, "Voronoi_volume_A3": 10.0, "from_the_nearest_Si_site_A": 0.27, "Bader_charge_e": -0.78}, "emptiest_Si_site_before_it_was_emptied": {"height_A": 3.83, "neighbours_A": {"Ni": [2.27, 2.3, 2.3, 2.32, 2.42, 2.42], "Si": [2.66, 2.66]}, "next_atom_beyond_those_A": 3.14, "Voronoi_volume_A3": 12.4}, "nearest_atom_to_that_site_now_A": 1.83, "C_to_that_A": 2.7, "over_the_lowest_form_eV": {"r²SCAN": 0.41}}, {"form": "F", "C": {"height_A": 3.29, "neighbours_A": {"Ni": [1.98, 1.98, 1.99, 2.09, 2.1]}, "next_atom_beyond_those_A": 2.79, "Voronoi_volume_A3": 10.1, "from_the_nearest_Si_site_A": 0.38, "Bader_charge_e": -0.8}, "emptiest_Si_site_before_it_was_emptied": {"height_A": 0.21, "neighbours_A": {"Ni": [2.29, 2.31, 2.31, 2.36, 2.37], "Si": [2.67, 2.67]}, "next_atom_beyond_those_A": 3.08, "Voronoi_volume_A3": 13.5}, "nearest_atom_to_that_site_now_A": 2.25, "C_to_that_A": 3.28, "over_the_lowest_form_eV": {"r²SCAN": 0.49}}, {"form": "G", "C": {"height_A": 0.35, "neighbours_A": {"Ni": [1.87, 1.9, 1.97, 2.06, 2.08], "Si": [2.02]}, "next_atom_beyond_those_A": 3.0, "Voronoi_volume_A3": 9.9, "from_the_nearest_Si_site_A": 1.77, "Bader_charge_e": -1.17}, "emptiest_Si_site_before_it_was_emptied": {"height_A": 0.21, "neighbours_A": {"Ni": [2.29, 2.31, 2.31, 2.36, 2.37], "Si": [2.67, 2.67]}, "next_atom_beyond_those_A": 3.08, "Voronoi_volume_A3": 13.5}, "nearest_atom_to_that_site_now_A": 1.94, "C_to_that_A": 1.94, "over_the_lowest_form_eV": {"r²SCAN": 0.59}}, {"form": "H", "C": {"height_A": 0.46, "neighbours_A": {"Ni": [1.95, 1.95, 1.97, 1.97, 2.0]}, "next_atom_beyond_those_A": 2.97, "Voronoi_volume_A3": 9.6, "from_the_nearest_Si_site_A": 0.38, "Bader_charge_e": -0.77}, "emptiest_Si_site_before_it_was_emptied": {"height_A": 3.32, "neighbours_A": {"Ni": [2.23, 2.25, 2.25, 2.35, 2.38, 2.39], "Si": [2.64, 2.64]}, "next_atom_beyond_those_A": 3.14, "Voronoi_volume_A3": 12.0}, "nearest_atom_to_that_site_now_A": 2.2, "C_to_that_A": 2.89, "over_the_lowest_form_eV": {"r²SCAN": 0.71}}, {"form": "I", "C": {"height_A": 2.02, "neighbours_A": {"Ni": [1.96, 1.98, 2.0, 2.11, 2.14]}, "next_atom_beyond_those_A": 2.53, "Voronoi_volume_A3": 10.3, "from_the_nearest_Si_site_A": 0.32, "Bader_charge_e": -0.8}, "emptiest_Si_site_before_it_was_emptied": {"height_A": 3.32, "neighbours_A": {"Ni": [2.23, 2.25, 2.25, 2.35, 2.38, 2.39], "Si": [2.64, 2.64]}, "next_atom_beyond_those_A": 3.14, "Voronoi_volume_A3": 12.0}, "nearest_atom_to_that_site_now_A": 2.18, "C_to_that_A": 3.13, "over_the_lowest_form_eV": {"r²SCAN": 0.86}}], "main_hops": [{"hop": 1, "between_forms": ["G", "B"], "atoms_that_move_A": [["Ni", 2.06], ["C", 1.79]], "C_at_the_top": {"height_A": 0.05, "neighbours_A": {"Ni": [1.84, 1.85, 1.87, 1.87]}, "next_atom_beyond_those_A": 2.46, "Voronoi_volume_A3": 10.0, "Bader_charge_e": -0.77}, "top_over_its_two_ends_eV": {"r²SCAN": [0.06, 0.55]}, "top_over_the_lowest_form_eV": {"r²SCAN": 0.65}}, {"hop": 2, "between_forms": ["one that isn't listed", "one that isn't listed"], "atoms_that_move_A": [["Si", 2.27], ["Ni", 0.95]], "Si_at_the_top": {"height_A": 2.81, "neighbours_A": {"Ni": [2.15, 2.15]}, "next_atom_beyond_those_A": 2.46, "Voronoi_volume_A3": 14.0, "Bader_charge_e": 0.62}, "top_over_the_lowest_form_eV": {"r²SCAN": 0.88}}, {"hop": 3, "between_forms": ["one that isn't listed", "one that isn't listed"], "atoms_that_move_A": [["Si", 2.27], ["Ni", 0.95]], "Si_at_the_top": {"height_A": 2.82, "neighbours_A": {"Ni": [2.14, 2.15]}, "next_atom_beyond_those_A": 2.47, "Voronoi_volume_A3": 13.9, "Bader_charge_e": 0.62}, "top_over_the_lowest_form_eV": {"r²SCAN": 0.88}}, {"hop": 4, "between_forms": ["C", "D"], "atoms_that_move_A": [["Si", 2.28], ["Ni", 0.98]], "Si_at_the_top": {"height_A": 2.82, "neighbours_A": {"Ni": [2.15, 2.15]}, "next_atom_beyond_those_A": 2.46, "Voronoi_volume_A3": 13.9, "Bader_charge_e": 0.62}, "top_over_its_two_ends_eV": {"r²SCAN": [0.74, 0.6]}, "top_over_the_lowest_form_eV": {"r²SCAN": 0.88}}, {"hop": 5, "between_forms": ["C", "one that isn't listed"], "atoms_that_move_A": [["Si", 2.28], ["Ni", 0.97]], "Si_at_the_top": {"height_A": 2.81, "neighbours_A": {"Ni": [2.15, 2.15]}, "next_atom_beyond_those_A": 2.47, "Voronoi_volume_A3": 13.9, "Bader_charge_e": 0.62}, "top_over_the_lowest_form_eV": {"r²SCAN": 0.88}}, {"hop": 6, "between_forms": ["H", "F"], "atoms_that_move_A": [["C", 2.95]], "C_at_the_top": {"height_A": 1.67, "neighbours_A": {"Ni": [1.96, 1.96, 2.04], "Si": [2.07, 2.07]}, "next_atom_beyond_those_A": 2.47, "Voronoi_volume_A3": 10.4, "Bader_charge_e": -1.31}, "top_over_its_two_ends_eV": {"r²SCAN": [0.51, 0.72]}, "top_over_the_lowest_form_eV": {"r²SCAN": 1.21}}, {"hop": 7, "between_forms": ["one that isn't listed", "one that isn't listed"], "atoms_that_move_A": [["Si", 2.39]], "Si_at_the_top": {"height_A": 3.13, "neighbours_A": {"Ni": [2.23, 2.23, 2.33, 2.5], "Si": [2.58, 2.66]}, "next_atom_beyond_those_A": 2.91, "Voronoi_volume_A3": 14.8, "Bader_charge_e": 0.54}, "top_over_the_lowest_form_eV": {"r²SCAN": 1.39}}, {"hop": 8, "between_forms": ["I", "E"], "atoms_that_move_A": [["Si", 3.02]], "Si_at_the_top": {"height_A": 3.29, "neighbours_A": {"C": [2.06], "Ni": [2.15, 2.24, 2.29, 2.61], "Si": [2.5]}, "next_atom_beyond_those_A": 3.0, "Voronoi_volume_A3": 13.5, "Bader_charge_e": 0.96}, "top_over_its_two_ends_eV": {"r²SCAN": [0.57, 1.03]}, "top_over_the_lowest_form_eV": {"r²SCAN": 1.44}}], "lowest_route_along_[010]": {"hops_in_a_repeat": 12, "repeat_A": {"[010]": 6.69, "[-101]": 0.0}, "highest_hop": 5, "migration_barrier_eV": {"r²SCAN": 0.88, "PBEsol": 0.84, "RPBE": 0.81}}, "lowest_route_along_[-101]": {"hops_in_a_repeat": 34, "repeat_A": {"[010]": 0.0, "[-101]": 7.56}, "highest_hop": 8, "migration_barrier_eV": {"r²SCAN": 1.44, "PBEsol": 1.46, "RPBE": 1.27}}}], "result": {"in the perfect crystal": {"migration_barrier_eV": {"r²SCAN": 0.84, "PBEsol": 0.91, "RPBE": 0.76}}, "along [010]": {"migration_barrier_eV": {"r²SCAN": 0.88, "PBEsol": 0.84, "RPBE": 0.81}}, "along [-101]": {"migration_barrier_eV": {"r²SCAN": 1.44, "PBEsol": 1.46, "RPBE": 1.27}}, "segregation_energy_eV_negative_if_bound": {"r²SCAN": -0.24, "PBEsol": -0.16, "RPBE": -0.22}, "easiest_top_over_the_lowest_state_in_the_perfect_crystal_eV": {"r²SCAN": 0.64, "PBEsol": 0.67, "RPBE": 0.58}, "easiest_direction_less_the_perfect_crystal_eV": {"r²SCAN": 0.04, "PBEsol": -0.07, "RPBE": 0.05}, "agreement": "In PBEsol the migration barrier is lower along the boundary. In r²SCAN and RPBE the difference is within 0.05 eV of zero. They span 0.12 eV, or 171% of the largest.", "with_the_segregation_energy_counted": {"about": "That difference plus the segregation energy is the change in the activation energy of the flux that this defect carries, while it's dilute and in equilibrium with the perfect crystal. A strongly bound one soon fills its sites, and then gains less. Another defect may carry more.", "easiest_direction_less_the_perfect_crystal_eV": {"r²SCAN": -0.2, "PBEsol": -0.23, "RPBE": -0.18}, "agreement": "The methods agree on the sign. In r²SCAN, PBEsol and RPBE that flux has a lower activation energy along the boundary. They span 0.05 eV, or 22% of the largest."}, "log10_rates": {"about": "The common logarithm of (kT/h) exp(−E/kT), per second, with that migration barrier as E. The prefactor is assumed, and entropies and correlation are left out, so it may be off by a few powers of ten. It's for a defect that is already there.", "at_100_C": {"easiest direction": {"r²SCAN": 1.0, "PBEsol": 1.5, "RPBE": 2.0, "spread": 1.0}, "perfect crystal": {"r²SCAN": 1.5, "PBEsol": 0.6, "RPBE": 2.6, "spread": 2.0}}, "at_400_C": {"easiest direction": {"r²SCAN": 6.6, "PBEsol": 6.9, "RPBE": 7.1, "spread": 0.5}, "perfect crystal": {"r²SCAN": 6.9, "PBEsol": 6.3, "RPBE": 7.5, "spread": 1.2}}}}, "structures": {"of": "C in place of Si, with one Si vacancy, at the boundary, relaxed in r²SCAN", "cell_A": [[6.6893, 7.5588, 0.0], [-6.6893, 7.5588, 0.0], [0.0, 0.0, 26.6576]], "boundary_at_z_A": 13.33, "symbols": "Ni Ni Ni Ni Ni Ni Ni Ni Ni Ni Ni Ni Ni Ni Ni Ni Ni Ni Ni Ni Ni Ni Ni Ni Si Si Si Si Si Si Si Si Si Si Si Si Si Si Si Si Ni Ni Ni Ni Ni Ni Ni Ni Ni Ni Ni Ni Ni Ni Ni Ni Ni Ni Ni Ni Ni Ni Ni Ni Ni Ni Ni Ni Ni Ni Ni Ni Ni Ni Ni Ni Ni Ni Ni Ni Ni Ni Ni Ni Ni Ni Ni Ni Ni Ni Ni Ni Ni Ni Ni Ni Ni Ni Ni Ni Ni Ni Ni Ni Ni Ni Ni Ni Ni Ni Ni Ni Ni Ni Ni Ni Ni Ni Ni Ni Ni Ni Ni Ni Ni Ni Ni Ni Si Si Si Si Si Si Si Si Si Si Si Si Si Si Si Si Si Si Si Si Si Si Si Si Si Si Si Si Si Si Si Si Si Si Si Si Si Si Si Si Si Si Si Si Si Si Si Si Si Si Si Si Si Si Si Si Si Si Si Si Si Si Si Si Si Si Si Si Si Si Si Si Si Si Si Si Si Si Si Si Si Si Si Si Si Si Si Si Si Si Si Si Si Si C", "lowest_form_A": [[0.57, 6.38, 0.34], [4.44, 6.38, 0.34], [0.96, 4.14, 1.7], [4.05, 4.14, 1.7], [2.51, 0.21, 1.78], [5.85, 0.26, 1.91], [5.85, 4.04, 24.75], [2.51, 3.99, 24.88], [0.96, 0.36, 24.96], [4.05, 0.36, 24.96], [4.44, 2.61, 26.31], [0.57, 2.6, 26.31], [0.57, 13.94, 0.34], [4.44, 13.94, 0.34], [0.96, 11.7, 1.7], [4.05, 11.7, 1.7], [2.51, 7.77, 1.78], [5.85, 7.82, 1.91], [5.85, 11.6, 24.75], [2.51, 11.55, 24.88], [0.96, 7.92, 24.96], [4.05, 7.92, 24.96], [4.44, 10.16, 26.31], [0.57, 10.16, 26.31], [2.51, 5.13, 0.21], [5.85, 4.46, 0.3], [0.84, 1.82, 1.82], [4.18, 1.82, 1.82], [0.84, 5.6, 24.84], [4.18, 5.6, 24.84], [5.85, 0.68, 26.36], [2.51, 1.35, 26.45], [2.51, 12.69, 0.21], [5.85, 12.02, 0.3], [0.84, 9.38, 1.82], [4.18, 9.38, 1.82], [0.84, 13.16, 24.84], [4.18, 13.16, 24.84], [5.85, 8.24, 26.36], [2.51, 8.91, 26.45], [0.83, 2.87, 4.04], [4.18, 2.87, 4.03], [2.51, 6.62, 4.14], [5.85, 6.58, 4.15], [4.17, 0.66, 5.47], [0.84, 0.66, 5.48], [5.84, 4.39, 5.53], [2.52, 4.38, 5.55], [4.14, 7.01, 7.87], [0.85, 7.0, 7.78], [5.83, 3.17, 7.86], [2.52, 3.14, 7.89], [0.93, 4.76, 9.22], [4.09, 4.8, 9.28], [5.89, 0.94, 9.28], [2.56, 0.96, 9.35], [0.82, 3.56, 11.49], [4.32, 3.6, 11.56], [5.79, 7.29, 11.6], [2.27, 7.32, 11.68], [1.64, 5.53, 13.33], [6.1, 5.02, 13.01], [6.19, 1.2, 13.63], [2.23, 1.22, 13.66], [5.65, 3.46, 15.0], [2.74, 3.45, 15.0], [3.94, 7.15, 15.01], [0.89, 7.3, 15.07], [5.88, 4.7, 17.34], [2.48, 4.64, 17.43], [4.21, 0.95, 17.43], [0.8, 1.0, 17.43], [2.49, 6.88, 18.77], [5.81, 6.89, 18.76], [0.8, 3.16, 18.83], [4.21, 3.17, 18.9], [2.51, 0.57, 21.1], [5.87, 0.57, 21.15], [0.83, 4.41, 21.2], [4.18, 4.41, 21.2], [5.86, 2.78, 22.51], [2.5, 2.82, 22.52], [0.83, 6.63, 22.63], [4.18, 6.63, 22.62], [0.83, 10.44, 4.03], [4.19, 10.43, 4.03], [2.51, 14.17, 4.15], [5.85, 14.14, 4.14], [4.18, 8.23, 5.46], [0.85, 8.23, 5.46], [5.86, 11.94, 5.51], [2.52, 11.96, 5.56], [4.23, 14.56, 7.85], [0.82, 14.57, 7.84], [5.87, 10.71, 7.88], [2.52, 10.74, 7.86], [0.81, 12.4, 9.19], [4.21, 12.36, 9.23], [5.81, 8.53, 9.32], [2.48, 8.53, 9.29], [0.79, 11.17, 11.41], [4.14, 11.18, 11.51], [6.13, 14.74, 11.75], [2.6, 14.81, 11.62], [2.23, 12.58, 12.98], [5.91, 12.36, 12.99], [6.17, 8.83, 13.62], [2.17, 8.82, 13.64], [5.68, 10.93, 15.05], [2.64, 11.0, 15.02], [4.24, 14.93, 15.07], [0.82, 14.9, 15.22], [5.86, 12.24, 17.32], [2.5, 12.26, 17.33], [4.15, 8.46, 17.45], [0.84, 8.5, 17.41], [2.52, 14.47, 18.76], [5.88, 14.44, 18.75], [0.84, 10.75, 18.81], [4.16, 10.75, 18.88], [2.5, 8.13, 21.11], [5.84, 8.13, 21.14], [0.85, 11.99, 21.18], [4.17, 11.99, 21.18], [5.85, 10.34, 22.51], [2.5, 10.38, 22.52], [0.83, 14.2, 22.62], [4.19, 14.19, 22.61], [0.83, 6.3, 2.59], [4.19, 6.3, 2.59], [5.85, 4.37, 3.21], [2.51, 4.41, 3.32], [2.5, 1.3, 3.84], [5.85, 1.31, 3.88], [4.18, 5.98, 5.72], [0.84, 5.96, 5.68], [4.17, 2.86, 6.3], [0.84, 2.86, 6.31], [5.86, 0.96, 7.02], [2.52, 0.93, 7.07], [5.8, 5.43, 7.7], [2.52, 5.4, 7.65], [0.85, 2.49, 9.49], [4.22, 2.53, 9.51], [4.04, 7.01, 10.18], [0.86, 6.94, 10.0], [5.82, 5.18, 10.76], [2.53, 5.05, 11.13], [5.92, 1.94, 11.45], [2.54, 2.04, 11.52], [3.88, 5.0, 13.6], [4.2, 2.32, 13.5], [0.88, 3.23, 13.72], [5.78, 5.81, 15.16], [2.51, 1.25, 15.9], [5.89, 1.25, 15.87], [0.87, 3.22, 16.49], [4.17, 3.19, 16.69], [4.1, 6.2, 17.08], [0.89, 6.22, 17.08], [2.5, 1.61, 18.97], [5.88, 1.58, 19.01], [2.5, 4.67, 19.64], [5.86, 4.7, 19.62], [0.83, 6.61, 20.35], [4.17, 6.61, 20.35], [0.83, 2.15, 20.95], [4.19, 2.14, 20.98], [5.85, 5.07, 22.77], [2.5, 5.07, 22.82], [2.51, 0.61, 23.33], [5.85, 0.58, 23.46], [0.83, 2.52, 24.07], [4.18, 2.52, 24.07], [0.83, 13.86, 2.59], [4.18, 13.86, 2.59], [5.86, 11.93, 3.2], [2.51, 11.97, 3.32], [2.51, 8.87, 3.83], [5.86, 8.86, 3.89], [4.2, 13.53, 5.72], [0.83, 13.53, 5.72], [4.2, 10.44, 6.3], [0.83, 10.45, 6.3], [5.84, 8.5, 7.05], [2.52, 8.54, 7.02], [5.89, 12.95, 7.67], [2.52, 13.01, 7.68], [0.83, 10.12, 9.42], [4.16, 10.1, 9.48], [4.31, 14.56, 10.16], [0.83, 14.61, 10.13], [5.91, 12.61, 10.76], [2.49, 12.67, 10.74], [5.79, 9.57, 11.48], [2.47, 9.62, 11.47], [0.8, 14.48, 13.03], [4.2, 13.86, 13.05], [4.18, 10.04, 13.48], [0.82, 10.78, 13.64], [2.53, 13.34, 15.14], [5.93, 13.26, 15.1], [2.52, 8.8, 15.87], [5.74, 8.7, 15.83], [0.82, 10.76, 16.5], [4.16, 10.67, 16.66], [4.2, 13.82, 17.11], [0.84, 13.84, 17.19], [2.49, 9.15, 18.99], [5.82, 9.15, 19.0], [2.5, 12.28, 19.6], [5.86, 12.25, 19.6], [0.83, 14.2, 20.33], [4.2, 14.19, 20.34], [0.84, 9.73, 20.95], [4.17, 9.71, 20.97], [5.85, 12.63, 22.77], [2.51, 12.64, 22.82], [2.51, 8.18, 23.34], [5.85, 8.14, 23.46], [0.83, 10.08, 24.07], [4.18, 10.08, 24.07], [0.96, 7.38, 13.14]], "top_of_the_easiest_route_A": [[0.57, 6.38, 0.34], [4.44, 6.38, 0.34], [0.96, 4.14, 1.7], [4.05, 4.14, 1.7], [2.51, 0.21, 1.78], [5.85, 0.26, 1.91], [5.85, 4.04, 24.75], [2.51, 3.99, 24.88], [0.96, 0.36, 24.96], [4.05, 0.36, 24.96], [4.44, 2.61, 26.31], [0.57, 2.6, 26.31], [0.57, 13.94, 0.34], [4.44, 13.94, 0.34], [0.96, 11.7, 1.7], [4.05, 11.7, 1.7], [2.51, 7.77, 1.78], [5.85, 7.82, 1.91], [5.85, 11.6, 24.75], [2.51, 11.55, 24.88], [0.96, 7.92, 24.96], [4.05, 7.92, 24.96], [4.44, 10.16, 26.31], [0.57, 10.16, 26.31], [2.51, 5.13, 0.21], [5.85, 4.46, 0.3], [0.84, 1.82, 1.82], [4.18, 1.82, 1.82], [0.84, 5.6, 24.84], [4.18, 5.6, 24.84], [5.85, 0.68, 26.36], [2.51, 1.35, 26.45], [2.51, 12.69, 0.21], [5.85, 12.02, 0.3], [0.84, 9.38, 1.82], [4.18, 9.38, 1.82], [0.84, 13.16, 24.84], [4.18, 13.16, 24.84], [5.85, 8.24, 26.36], [2.51, 8.91, 26.45], [0.83, 2.86, 4.03], [4.19, 2.86, 4.04], [2.52, 6.6, 4.14], [5.85, 6.57, 4.14], [4.19, 0.65, 5.48], [0.83, 0.65, 5.47], [5.86, 4.36, 5.5], [2.52, 4.35, 5.54], [4.18, 6.93, 7.85], [0.9, 6.98, 7.83], [5.9, 3.1, 7.85], [2.48, 3.1, 7.87], [0.88, 4.78, 9.18], [4.23, 4.62, 9.04], [5.91, 0.94, 9.34], [2.46, 0.91, 9.34], [0.73, 3.54, 11.56], [4.11, 3.65, 11.39], [5.38, 7.13, 11.71], [2.51, 7.42, 11.78], [3.39, 5.57, 13.12], [5.81, 4.78, 12.96], [5.6, 1.26, 13.66], [2.76, 1.21, 13.66], [5.94, 3.42, 15.05], [2.35, 3.43, 15.0], [4.11, 7.26, 15.04], [0.84, 7.35, 15.1], [5.82, 4.72, 17.32], [2.5, 4.7, 17.35], [4.17, 1.0, 17.46], [0.79, 0.96, 17.43], [2.5, 6.92, 18.78], [5.83, 6.91, 18.76], [0.82, 3.2, 18.86], [4.16, 3.2, 18.82], [2.5, 0.58, 21.1], [5.84, 0.59, 21.14], [0.83, 4.44, 21.2], [4.17, 4.43, 21.19], [5.84, 2.79, 22.51], [2.5, 2.83, 22.52], [0.83, 6.64, 22.63], [4.18, 6.64, 22.62], [0.84, 10.42, 4.03], [4.19, 10.43, 4.02], [2.51, 14.17, 4.14], [5.86, 14.13, 4.15], [4.18, 8.21, 5.46], [0.88, 8.21, 5.47], [5.86, 11.94, 5.51], [2.52, 11.95, 5.55], [4.2, 14.56, 7.84], [0.79, 14.54, 7.85], [5.85, 10.71, 7.84], [2.52, 10.73, 7.87], [0.82, 12.35, 9.21], [4.23, 12.38, 9.18], [5.87, 8.53, 9.33], [2.55, 8.5, 9.35], [0.85, 11.21, 11.48], [4.25, 11.19, 11.4], [6.04, 14.83, 11.65], [2.42, 14.8, 11.6], [2.75, 12.59, 12.96], [5.7, 12.58, 12.98], [5.48, 8.72, 13.62], [2.77, 8.89, 13.68], [5.99, 11.0, 15.0], [2.39, 11.04, 15.03], [4.2, 14.89, 15.21], [0.77, 14.94, 15.04], [5.84, 12.27, 17.35], [2.5, 12.28, 17.34], [4.17, 8.54, 17.42], [0.83, 8.53, 17.46], [2.48, 14.48, 18.76], [5.84, 14.48, 18.79], [0.82, 10.77, 18.86], [4.18, 10.77, 18.82], [2.51, 8.15, 21.1], [5.84, 8.15, 21.14], [0.83, 12.0, 21.18], [4.16, 12.0, 21.18], [5.84, 10.35, 22.51], [2.5, 10.39, 22.52], [0.82, 14.2, 22.62], [4.18, 14.2, 22.62], [0.84, 6.3, 2.59], [4.18, 6.3, 2.58], [5.85, 4.37, 3.2], [2.51, 4.4, 3.32], [2.51, 1.3, 3.84], [5.86, 1.29, 3.9], [4.18, 5.95, 5.72], [0.86, 5.95, 5.7], [4.19, 2.85, 6.32], [0.83, 2.84, 6.29], [5.89, 0.91, 7.05], [2.49, 0.91, 7.06], [5.86, 5.37, 7.63], [2.53, 5.36, 7.66], [0.83, 2.53, 9.51], [4.16, 2.43, 9.47], [0.98, 6.93, 10.11], [5.82, 5.06, 10.72], [3.53, 6.01, 10.52], [5.85, 2.06, 11.51], [2.47, 2.03, 11.51], [1.0, 6.21, 13.07], [4.13, 3.16, 13.57], [0.78, 2.36, 13.52], [2.44, 5.7, 15.21], [5.82, 5.72, 15.06], [2.49, 1.24, 15.9], [5.85, 1.27, 15.9], [0.81, 3.16, 16.63], [4.14, 3.19, 16.51], [4.16, 6.28, 17.14], [0.82, 6.28, 17.17], [2.48, 1.62, 18.99], [5.84, 1.62, 19.01], [2.5, 4.72, 19.62], [5.83, 4.71, 19.6], [0.83, 6.64, 20.36], [4.18, 6.64, 20.35], [0.83, 2.17, 20.97], [4.17, 2.17, 20.96], [5.85, 5.08, 22.77], [2.5, 5.08, 22.83], [2.5, 0.62, 23.34], [5.85, 0.58, 23.46], [0.83, 2.52, 24.07], [4.18, 2.52, 24.07], [0.83, 13.86, 2.59], [4.19, 13.86, 2.59], [5.86, 11.93, 3.2], [2.51, 11.97, 3.32], [2.52, 8.86, 3.83], [5.85, 8.86, 3.89], [4.19, 13.52, 5.71], [0.83, 13.52, 5.71], [4.18, 10.42, 6.29], [0.87, 10.4, 6.29], [5.82, 8.48, 7.06], [2.56, 8.49, 7.08], [5.9, 12.97, 7.66], [2.5, 13.0, 7.69], [0.88, 10.07, 9.48], [4.2, 10.07, 9.44], [4.23, 14.58, 10.15], [0.66, 14.56, 10.18], [5.94, 12.68, 10.73], [2.54, 12.67, 10.71], [5.78, 9.48, 11.46], [2.54, 9.68, 11.47], [0.76, 13.94, 12.97], [4.22, 14.49, 13.0], [4.19, 10.8, 13.61], [0.8, 10.23, 13.5], [2.48, 13.36, 15.12], [5.87, 13.32, 15.15], [2.49, 8.86, 15.91], [5.8, 8.82, 15.86], [0.82, 10.74, 16.64], [4.18, 10.77, 16.51], [4.17, 13.84, 17.19], [0.8, 13.83, 17.1], [2.51, 9.19, 18.99], [5.83, 9.17, 19.01], [2.5, 12.28, 19.6], [5.84, 12.28, 19.62], [0.81, 14.2, 20.34], [4.16, 14.21, 20.34], [0.82, 9.73, 20.97], [4.18, 9.74, 20.95], [5.84, 12.64, 22.77], [2.5, 12.64, 22.82], [2.51, 8.18, 23.34], [5.85, 8.15, 23.46], [0.83, 10.08, 24.07], [4.18, 10.08, 24.07], [4.0, 7.47, 13.1]]}, "run_times": ["search for forms and paths on the learned potential PET-MAD, 2 runs (223 atoms): 60 to 10,495 s each on 16 vCPUs (AMD EPYC 9755, Intel Xeon).", "r²SCAN relaxations of forms, paths and saddles in the DFT code, 32 runs (223 atoms): 17 to 272 s each on one H100.", "force constants on the learned potential PET-MAD, from which DFT's optimiser starts, 26 runs (223 atoms): 77 to 524 s each on 8 vCPUs (AMD EPYC, AMD EPYC 9755, Intel Xeon).", "search for forms and paths on the learned potential PET-MAD, 20 runs (95 to 223 atoms): 2 to 996 s each on 8 vCPUs (AMD EPYC, AMD EPYC 9755, Intel Xeon).", "r²SCAN single point, with a search for lower electronic states, in the DFT code, 17 runs (223 atoms): 54 to 61 s each on one H100.", "PBEsol stresses of the perfect crystal, for its lattice, in the DFT code (8 atoms): 54 s on 16 vCPUs (AMD EPYC).", "PBEsol single point, with a search for lower electronic states, in the DFT code, 6 runs (223 to 224 atoms): 29 to 39 s each on one H100.", "RPBE stresses of the perfect crystal, for its lattice, in the DFT code (8 atoms): 49 s on 16 vCPUs (AMD EPYC).", "RPBE single point, with a search for lower electronic states, in the DFT code, 6 runs (223 to 224 atoms): 30 to 37 s each on one H100.", "r²SCAN single point, with a search for lower electronic states, in the DFT code (224 atoms): 55 s on one H200.", "r²SCAN relaxations of forms, paths and saddles in the DFT code, 7 runs (95 atoms): 187 to 1,149 s each on 8 vCPUs (AMD EPYC 9755, Intel Xeon Platinum 8488C).", "r²SCAN single point, with a search for lower electronic states, in the DFT code, 7 runs (95 to 96 atoms): 413 to 787 s each on 8 vCPUs (AMD EPYC, AMD EPYC 9755, Intel Xeon).", "PBEsol single point, with a search for lower electronic states, in the DFT code, 5 runs (95 to 96 atoms): 215 to 574 s each on 8 vCPUs (AMD EPYC, AMD EPYC 9755, Intel Xeon).", "RPBE single point, with a search for lower electronic states, in the DFT code, 5 runs (95 to 96 atoms): 216 to 295 s each on 8 vCPUs (AMD EPYC 9755, Intel Xeon)."]}